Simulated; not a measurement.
{"property": "binding of a point defect to a dislocation", "host": "Ru", "host_structure": "hcp", "dislocation": "prismatic ⟨a⟩ edge dislocation", "burgers_vector": "1/3⟨11-20⟩, 2.69 Å long", "line": "[0001]", "glide_plane": "{1-100}", "defect": "interstitial H", "series": ["Interstitials at the prismatic ⟨a⟩ edge dislocation in Ru, by defect", "Interstitial H at the dislocations of Ru, by dislocation", "Interstitial H at the prismatic ⟨a⟩ edge dislocation in hcp elements, by host"], "definition": "The defect's energy in the perfect crystal less that at its best place found at the core, each over the same cell without it, so that a positive value means attraction. The defect is defined by the atoms added and removed, and may take any shape.", "cell": "A periodic cell of 648 atoms, 8.5 Å long along the line, has two straight dislocations of opposite sign. Each lies 21 Å from the nearest other, and the cell was strained to cancel its mean normal stresses across the line, which leaves shear stresses of up to 0.3 GPa. Like dislocations repeat every 37 Å on a glide plane, which makes a split or spread core narrower than a lone one. One dislocation takes the defect.", "method": "Plane-wave PAW DFT in our DFT code, at 0 K, with no vibrations or spin–orbit coupling. Every run has a cutoff of 330 eV (the middle of its fade, and below the program's default for many elements), with our DFT code's larger frozen core for Ru, and Gaussian smearing of 0.25 eV. PBEsol relaxed the structures, at its own lattice. The values in r²SCAN and RPBE are single points on those, scaled to each one's own volume. Each supercell's energy follows our DFT code's search for lower electronic states, magnetic ones included. The reference is a perfect supercell of 256 atoms with the same length along the line. Forces are under 0.02 eV/Å, with the atoms over 11 Å across the line from the defect held, on a 1×1×2 k-mesh that is shifted by a quarter step. Half-shifted meshes of 2×2×7 and 3×3×7 in the two cells, run from the same moments with no new search, change PBEsol's binding by +0.04 eV, which is added to each method's value. They also decide between places within 0.08 eV.", "search": "At the core the learned potential PET-MAD made 72 relaxations, from unlike hollows and other places and from random leaps. DFT relaxed 4 structures: the lowest of those. The perfect crystal was searched likewise, with 1 in DFT.", "known_errors": "This kind of calculation narrowly missed its check against measurements. r²SCAN gave 9 of 13 bindings within a factor of 1.5 (median error 18%), while H in Al, N in Fe, O in Ta and Ag in Al were 36 to 70% too weak. Differences between like cases had 13 of 16 signs right, but a median error of 53%, where 50% was allowed. That covers only the hosts Al, Fe, Ni, Cu, Ag, Ta and W. In a test with embedded-atom potentials, this cell bound a vacancy 27% more strongly in Mg and 57% more strongly in Zr than a cell over twice as wide. In 5 DFT repeats, a line at least half as long again changed the binding by 0.015 eV (3%) on average. In 11 random cases, a search twice as wide and from another seed changed none by over 0.03 eV (3%). On nine bindings in Al, Cu, Mo and W, eight of them in smaller cells, r²SCAN in VASP differed by 0.012 eV (2%) on average, and by at most 0.035 eV (9%). On 27 in Al, Nb and Ta it differed by 0.029 eV (4%) on average, and most for Fe, whose moments differed too: by 0.12 eV (14%) in Ta, and by 0.23 eV in Nb, where our DFT code found no binding. In 58 tests of r²SCAN, PBEsol and RPBE on small cells, these settings gave forces within 0.5% of those at 600 eV with the default cores.", "binding_energy_eV": {"PBEsol": 0.39, "r²SCAN": 0.41, "RPBE": 0.36}, "agreement": "All find attraction. They span 0.05 eV, or 13% of their mean size.", "by_place": {"about": "PBEsol's binding at each unlike place that it relaxed, on the relaxations' mesh, plus the finer meshes' change of the best place's binding. So the other rows can be 0.1 eV off.", "columns": ["x from the core's middle (Å)", "y", "the clean site's volume (% over the crystal's)", "nearest atoms", "binding (eV)"], "rows": [[-0.9, 2.4, 10.7, "5 Ru at 1.87–2.30 Å", 0.39], [0.6, 1.6, 11.6, "4 Ru at 1.87–2.00 Å", 0.33], [0.5, 4.9, 7.2, "6 Ru at 1.92–2.07 Å", 0.29], [0.6, 0.8, 9.2, "4 Ru at 1.89–2.11 Å", 0.26]]}, "structures_in_PBEsol": {"about": "Of the main states. Atoms are given in Å from the guest, with z along the line, and at the core y normal to {1-100}. The crystal's nearest neighbours are 2.66 Å apart. An interstitial's clean site is the six nearest atoms of the clean cell. A Löwdin charge depends on its basis, and suits only a comparison of the two places.", "clean_core": {"atoms_unlike_the_crystal's_by_common_neighbour_analysis_in_4.25_ang_of_line": {"bcc": 1, "other": 9}}, "at_the_core": {"ang_from_the_core's_middle": 2.5, "side": "away from the extra half-plane (stretched)", "clean_site's_Voronoi_volume_percent_over_the_crystal's": 10.7, "nearest_atoms": "5 Ru at 1.87–2.30 Å", "host_atoms_that_moved_over_0.3_bonds": 0, "Lowdin_charge_e": -0.13, "moment_added_to_the_cell_muB": 0.0, "atoms": ["H 0.00 0.00 0.00", "Ru -0.22 -1.18 -1.43", "Ru -0.01 1.72 0.83", "Ru 1.72 -0.45 0.82", "Ru -1.77 -0.39 0.83", "Ru 1.59 1.00 -1.33", "Ru -1.66 1.11 -1.32", "Ru -1.14 -2.82 0.82", "Ru 1.28 -2.79 0.82", "Ru -0.25 -1.17 3.02", "Ru 1.57 0.99 2.94", "Ru -1.65 1.10 2.94", "Ru 0.01 3.32 -1.31", "Ru 2.96 1.87 0.82", "Ru -3.00 1.94 0.82", "Ru -3.23 -1.13 -1.31", "Ru 3.32 -1.20 -1.32", "Ru -0.01 1.68 -3.43", "Ru 1.69 -0.42 -3.44", "Ru -1.78 -0.37 -3.44", "Ru 0.07 -3.72 -1.30"]}, "in_the_perfect_crystal": {"nearest_atoms": "6 Ru at 1.92 Å", "host_atoms_that_moved_over_0.3_bonds": 0, "Lowdin_charge_e": -0.12, "moment_added_to_the_cell_muB": 0.0, "atoms": ["H 0.00 0.00 0.00", "Ru 1.37 -0.79 1.08", "Ru -1.37 0.79 -1.08", "Ru 0.00 -1.59 -1.08", "Ru 0.00 1.59 1.08", "Ru 1.38 0.79 -1.08", "Ru -1.38 -0.79 1.08", "Ru 2.70 1.56 1.07", "Ru -2.70 -1.56 -1.06", "Ru 2.70 -1.56 -1.06", "Ru 0.00 3.12 -1.06", "Ru 0.00 -3.12 1.07", "Ru -2.70 1.56 1.07", "Ru 1.35 -0.78 -3.19", "Ru 0.00 1.56 -3.19", "Ru 0.00 -1.56 3.19", "Ru -1.35 0.78 3.19", "Ru -1.35 -0.78 -3.19", "Ru 1.35 0.78 3.19"]}}, "run_times": ["PBEsol relaxation of the host alone in the dipole's cell, with a search for lower electronic states, in our DFT code (648 atoms): 195 s on one H200.", "a search of a defect's sites and shapes, with the learned potential PET-MAD, 2 runs (256 to 648 atoms): 293 to 322 s each on 16 vCPUs (AMD EPYC, Intel Xeon).", "PBEsol relaxation of the defect in the dipole's cell, with a search for lower electronic states, in our DFT code, 4 runs (649 atoms): 154 to 166 s each on one H200.", "PBEsol single point of the host alone in the dipole's cell, on a finer mesh, in our DFT code (648 atoms): 81 s on one H200.", "PBEsol single point of the defect in the dipole's cell, on a finer mesh, in our DFT code, 2 runs (649 atoms): 78 to 81 s each on one H200.", "r²SCAN single point of the defect in the dipole's cell, with a search for lower electronic states, in our DFT code (649 atoms): 268 s on one H200.", "r²SCAN single point of the host alone in the dipole's cell, with a search for lower electronic states, in our DFT code (648 atoms): 259 s on one H200.", "RPBE single point of the defect in the dipole's cell, with a search for lower electronic states, in our DFT code (649 atoms): 138 s on one H200.", "RPBE single point of the host alone in the dipole's cell, with a search for lower electronic states, in our DFT code (648 atoms): 136 s on one H200.", "PBEsol relaxation of the host alone in the perfect supercell, with a search for lower electronic states, in our DFT code (256 atoms): 602 s on 16 vCPUs (AMD EPYC).", "PBEsol relaxation of the defect in the perfect supercell, with a search for lower electronic states, in our DFT code (257 atoms): 630 s on 16 vCPUs (AMD EPYC).", "PBEsol single point of the host alone in the perfect supercell, on a finer mesh, in our DFT code (256 atoms): 25 s on one H200.", "PBEsol single point of the defect in the perfect supercell, on a finer mesh, in our DFT code (257 atoms): 27 s on one H200.", "r²SCAN single point of the defect in the perfect supercell, with a search for lower electronic states, in our DFT code (257 atoms): 1,036 s on 16 vCPUs (AMD EPYC).", "r²SCAN single point of the host alone in the perfect supercell, with a search for lower electronic states, in our DFT code (256 atoms): 907 s on 16 vCPUs (AMD EPYC).", "RPBE single point of the defect in the perfect supercell, with a search for lower electronic states, in our DFT code (257 atoms): 546 s on 16 vCPUs (AMD EPYC).", "RPBE single point of the host alone in the perfect supercell, with a search for lower electronic states, in our DFT code (256 atoms): 582 s on 16 vCPUs (AMD EPYC)."]}